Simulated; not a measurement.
{"formula": "Ca10(PO4)6Te", "space_group": "P-3", "property": "Bader charges", "method": {"name": "r²SCAN, with Bader's analysis of the density", "program": "our DFT code", "known_error": "In our tests on over 100 crystals, our DFT code's and VASP's mean charges of an element differed by 0.01 e in the median, and by about 0.3 e at most, in perchlorates, where our DFT code's match a calculation with all the electrons."}, "notes": ["A Bader charge is not an oxidation state: in a salt it's usually smaller, and in an alloy it also counts how the atoms share the space.", "Our own script averages the atoms' charges, and gives any maximum of the density on a bond between two like atoms of a non-metal or metalloid to those atoms.", "The values leave out spin–orbit coupling.", "The remaining notes are on the crystal's structure and ground state.", "The gap in r²SCAN is typically 20 to 30% too narrow, by our tests.", "With spin–orbit coupling a gap in r²SCAN is usually too narrow, so it needn't be nearer the real one than the gap without."], "caution": "The crystal's structure or ground state is in some doubt; see the notes after the results.", "structure": {"cell": {"a": 9.58, "c": 6.847}, "sites": [["Ca", "2d", "1/3", "2/3", 0.0098], ["Ca", "2d", "1/3", "2/3", 0.5187], ["Ca", "6g", 0.0176, 0.273, 0.7398], ["P", "6g", 0.0302, 0.4024, 0.2476], ["O", "6g", 0.0735, 0.3096, 0.3977], ["O", "6g", 0.0965, 0.3964, 0.0461], ["O", "6g", 0.1171, 0.5838, 0.3031], ["O", "6g", 0.1548, 0.6706, 0.7523], ["Te", "1a", 0, 0, 0]], "relaxed_in": "r²SCAN", "starting_structure": "a guess, made by putting other elements into another crystal's structure, and relaxing or resizing it with learned potentials"}, "values": {"mean_charges_e": {"Ca": 1.64, "P": 3.87, "O": -1.59, "Te": -1.39}, "mean_basin_volumes_Å3": {"Ca": 12.2, "P": 2.7, "O": 15.0, "Te": 44.4}}, "ground_state": {"method": "r²SCAN", "program": "our DFT code", "energy_above_hull_meV_per_atom": 0, "magnetic_order": "none"}, "notes_on_the_results": {"notes": ["The remaining notes are on the crystal's structure and ground state.", "The ground state's band edges weren't searched for again with spin–orbit coupling, so its gap with that may be too wide."]}, "run_times": {"this_property": ["Our DFT code, r²SCAN single point with Bader charges (41 atoms, 96 k-points): 29 s on 16 vCPUs (AMD EPYC)."]}}